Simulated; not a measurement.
{"material": "Pm-3m SrMg(100) on P6₃/mmc BaAgSb(10-10)", "family": "metals on semiconductors and insulators", "design": {"substrate": "BaAgSb", "film": "SrMg", "fit": 1}, "method": "One abrupt interface between two stoichiometric slabs in vacuum, at 0 K, with the film strained to the substrate. Indices are on the axes of each space group's standard setting. Each crystal was relaxed beforehand in r²SCAN+rVV10 in VASP. The learned potential PET-MAD ranked its faces and endings, and with D3 chose the arrangement, and but for magnetic metals and some other magnets set the film's thinning and inner displacements and each slab's far face, which DFT holds as they are. r²SCAN+rVV10 in our DFT code (PAW, 480 eV, dipole correction) relaxed up to 6 Å on each side of the interface, and the same atoms of each slab alone, for up to three pairs of endings. The values are those of the pair with the highest work of separation less the cost of its two cuts, which is the potential's less what the bare slabs gain in DFT. Band edges are those of the unstrained bulk crystals in HSE06, plus any spin–orbit shift from r²SCAN in VASP, lined up by the atoms' potentials in each slab's middle, and followed to the interface along any field there.", "check_against_measurements": {"summary": "The barriers were compared with published measurements on 249 pairs, whatever face was measured and with a pair's two barriers related by its measured gap, and were 0.45 eV off for electrons and 0.53 for holes (root mean square), with the largest misses on wide gaps. Their differences between two substrates under one metal beat predicting none, though for electrons only narrowly without the gaps of over 5 eV, but those between two metals on one substrate didn't: they were 0.44 eV off against 0.38, though 70% of those measured at 0.2 eV or more had the right sign. The works were compared with those of 62 pairs, mostly from liquid drops on ceramics or glass and then raised by 28% (the median by which the solid metals' calculated surface energies exceed their liquids' measured surface tensions), and were 0.76 J/m² too high on average, most of all on nitrides, SiC and diamond, and their differences were worse than predicting none (1.04 against 0.54 J/m²). The dipole is unchecked. Where two metals' barriers were calculated to differ by 0.65 eV or more, the measured difference was typically a third of that, so a ranking of metals is the calculation's, and may not hold in real contacts. The 25 electron barriers that were calculated at 0.6 eV or less, with 1.5 eV or more for holes, were 0.5 eV too low on average. About a fifth of the library was added after this comparison: most of its magnets, ordered alloys and semimetals, every crystal of over 24 atoms, and those with Pr, Nd or a noble gas. Eleven electron barriers with those metals, seven of them Cr's, were then 0.77 eV off, or 0.43 without Cr on BN, which was 2.2 eV too low. Three more were stopped unfinished.", "properties": {"electron barrier": {"bar": "missed, with an error in a change of substrate of 0.63 eV, against a bar of 0.40 and 1.31 for predicting no change", "least_change_taken_as_resolved": "0.65 eV"}, "hole barrier": {"bar": "missed, with an error in a change of substrate of 0.80 eV, against a bar of 0.40 and 1.71 for predicting no change", "least_change_taken_as_resolved": "0.8 eV"}}, "failed": {"a barrier's change between two metals on one substrate": "an error of 0.44 eV, against a bar of 0.40 and 0.38 for predicting no change", "work of separation": "an error in a change of 1.04 J/m², against a bar of 0.45 and 0.54 for predicting no change"}}, "known_limit": "Against measurements of liquid metals on crystals with a gap, this method's works of separation did worse than predicting no change. They are those of ideal, clean faces, and can be many times the measured ones, above all on diamond, SiC and nitrides.", "warnings": ["Nothing tests how far the two crystals would react in time, or whether this interface could be grown. Other faces, endings or oxygen contents can give very different values."], "caution": "Some of these results are doubtful; see the notes after them.", "substrate": {"formula": "BaAgSb", "space_group": "P6_3/mmc", "lattice_lengths_A": [4.844, 4.844, 9.208], "face": "(10-10)", "cells_in_the_ending": 1, "outer_planes_before_relaxing": "Ag, Sb at 1.4 Å, Ba₂ at 2.8 Å", "on_the_relaxed_bare_face": "each element's outermost atom lies at a depth of 0.0 Å for Ag, 1.0 Å for Sb and 2.5 Å for Ba", "hse06_gap_eV": 0.35, "r2scan_rvv10_gap_without_spin_orbit_coupling_eV": 0.26, "spin_orbit_coupling_included": true, "bare_ionisation_energy_eV": 3.44, "bare_electron_affinity_eV": 3.08}, "film": {"formula": "SrMg", "space_group": "Pm-3m", "lattice_lengths_A": [4.179, 4.179, 4.179], "face": "(100)", "cells_in_the_ending": 1, "outer_planes_before_relaxing": "Mg, Sr at 2.1 Å", "on_the_relaxed_bare_face": "each element's outermost atom lies at a depth of 0.0 Å for Mg and 2.0 Å for Sr", "note": "The lattice lengths are the unstrained crystal's, and the bare levels the strained film's.", "bare_work_function_eV": 3.43}, "fit": "5 cells of SrMg(100) on 2 of BaAgSb(10-10), with [02-1] along [0001], in 89.2 Å² and 102 atoms; the film is strained by +3.7% and −1.5% in the plane and −1.2% along its normal", "values": {"electron_barrier_eV": 0.48, "hole_barrier_eV": -0.13, "work_of_separation_J_per_m2": 1.02, "shortest_distance_across_A": 2.77, "interface_dipole_eV": -0.14}, "standard_errors": {"electron_barrier_eV": 0.2, "hole_barrier_eV": 0.2, "interface_dipole_eV": 0.2}, "definitions": {"electron_barrier_eV": "The substrate's conduction edge less the Fermi level.", "hole_barrier_eV": "The Fermi level less the substrate's valence edge.", "work_of_separation_J_per_m2": "The energy to part the interface into two relaxed slabs, with the film still strained.", "shortest_distance_across_A": "The shortest distance between an atom of the substrate and one of the film.", "interface_dipole_eV": "How far joining raises the film's levels against the substrate's, from where a common vacuum level puts them.", "standard_errors": "Rough allowances for tied endings, a field in a slab, charge in r²SCAN's bands or a semimetal's gap on the k-mesh. They aren't statistical, and leave out the method's own error."}, "search": ["the learned potential PET-MAD, with D3's dispersion, relaxed 32 placings of 2 pairs of endings, and has a work of separation of 1.06 J/m² for this one", "BaAgSb ends, before relaxing and in one cell of its face, in Ag, Sb at 1.4 Å, Ba₂ at 2.8 Å", "SrMg ends, before relaxing and in one cell of its face, in Mg, Sr at 2.1 Å"], "other_endings": ["in the same DFT with SrMg ending in Sr, Mg at 2.1 Å, which ranks 0.09 J/m² behind: electron barrier 0.41 eV, hole barrier −0.05 eV, dipole −0.69 eV and work of separation 0.95 J/m², with a bare work function of 2.80 eV for SrMg and Mg–Ag nearest across (its joined cell's furthest atom, of Ag, moved 0.87 Å; less sure, for charge in r²SCAN's own bands and a negative barrier)"], "bonding": "shortest distance across 2.77 Å (Mg–Ag, the film's atom first); contacts within 1.17 times their covalent radii and 0.7 Å of both atoms' shortest: Mg–Ag 9.0 per nm² at 2.77–3.07 Å, Mg–Sb 3.4 per nm² at 2.79–2.94 Å, Sr–Ag 2.2 per nm² at 3.24–3.28 Å", "structure": {"cell_A": [[0.0, 9.208, 0.0], [-9.688, 0.0, 0.0], [0.0, 0.0, 51.2]], "symbols": "Ag Sb Ba Ba Ag Sb Ag Sb Ba Ba Ag Sb Ag Sb Ba Ba Ag Sb Ag Sb Ba Ba Ag Sb Ag Sb Ba Ba Ag Sb Ag Sb Ba Ba Sb Ag Ag Sb Ba Ba Ag Sb Ag Sb Ba Ba Ag Sb Ag Sb Ba Ba Ag Sb Ag Sb Ba Ba Ag Sb Ag Sb Ba Ba Ag Sb Ag Sb Ba Ba Sb Ag Sr Mg Sr Mg Sr Mg Sr Mg Sr Mg Sr Mg Sr Mg Sr Mg Sr Mg Sr Mg Sr Mg Sr Mg Sr Mg Sr Mg Sr Mg", "substrate_atoms": 72, "positions_from_the_learned_potential_A": [[-2.42, 6.9, 6.85], [-4.84, 6.9, 7.92], [-2.42, 9.2, 9.4], [-2.42, 4.61, 9.41], [-9.69, 6.91, 10.72], [-9.69, 2.3, 10.66], [-2.42, 2.3, 12.14], [-2.42, 6.91, 12.12], [-4.84, 0.0, 13.52], [-4.84, 4.6, 13.52], [-2.42, 6.91, 14.92], [-2.42, 2.3, 14.92], [-4.84, 2.3, 16.32], [-4.84, 6.91, 16.32], [-2.42, 0.0, 17.72], [-2.42, 4.6, 17.72], [-0.0, 6.91, 19.12], [-0.0, 2.3, 19.12], [-2.42, 2.3, 20.51], [-2.42, 6.91, 20.51], [-4.84, 0.0, 21.91], [-4.84, 4.6, 21.91], [-2.42, 6.91, 23.31], [-2.42, 2.3, 23.31], [-4.84, 2.3, 24.71], [-4.84, 6.91, 24.71], [-2.42, 0.0, 26.11], [-2.42, 4.6, 26.11], [-9.68, 6.89, 27.51], [-0.01, 2.33, 27.5], [-2.42, 2.28, 28.85], [-2.42, 6.92, 28.97], [-4.78, 9.17, 30.4], [-4.88, 4.62, 30.22], [-2.43, 2.49, 31.61], [-4.91, 2.53, 33.18], [-7.26, 6.9, 6.85], [-9.69, 6.9, 7.92], [-7.26, 9.2, 9.4], [-7.26, 4.61, 9.41], [-4.84, 6.91, 10.72], [-4.84, 2.3, 10.66], [-7.26, 2.3, 12.14], [-7.27, 6.91, 12.12], [-9.69, 0.0, 13.52], [-9.69, 4.6, 13.52], [-7.27, 6.91, 14.92], [-7.27, 2.3, 14.92], [-9.69, 2.3, 16.32], [-9.69, 6.91, 16.32], [-7.27, 0.0, 17.72], [-7.27, 4.6, 17.72], [-4.84, 6.91, 19.12], [-4.84, 2.3, 19.12], [-7.27, 2.3, 20.51], [-7.27, 6.91, 20.51], [-9.69, 0.0, 21.91], [-9.69, 4.6, 21.91], [-7.27, 6.91, 23.31], [-7.27, 2.3, 23.31], [-9.69, 2.3, 24.71], [-9.69, 6.91, 24.71], [-7.27, 0.0, 26.11], [-7.27, 4.6, 26.11], [-4.84, 6.94, 27.51], [-4.83, 2.29, 27.5], [-7.26, 2.26, 28.78], [-7.26, 6.94, 28.98], [-0.03, 9.19, 30.26], [-9.69, 4.66, 30.38], [-7.28, 2.24, 31.52], [-9.68, 1.94, 33.22], [-9.3, 1.04, 44.35], [-6.39, 0.11, 42.28], [-9.3, 1.04, 40.24], [-6.37, 0.05, 38.29], [-9.27, 1.18, 36.36], [-6.97, 0.46, 33.84], [-5.43, 2.88, 44.35], [-2.52, 1.96, 42.28], [-5.42, 2.88, 40.24], [-2.5, 1.99, 38.09], [-5.4, 2.77, 36.34], [-2.5, 1.61, 34.27], [-7.37, 6.56, 44.35], [-4.46, 5.64, 42.28], [-7.36, 6.56, 40.24], [-4.37, 5.61, 38.1], [-7.39, 6.67, 36.01], [-4.71, 5.31, 34.11], [-3.49, 8.4, 44.35], [-0.58, 7.48, 42.28], [-3.48, 8.4, 40.24], [-0.64, 7.4, 38.02], [-3.67, 8.25, 36.0], [-0.46, 8.11, 34.12], [-1.55, 4.72, 44.35], [-8.33, 3.8, 42.28], [-1.55, 4.72, 40.24], [-8.39, 3.96, 38.2], [-1.37, 4.72, 35.54], [-7.65, 3.8, 33.92]], "relaxed_positions_A": [[-2.42, 6.9, 6.85], [-4.84, 6.9, 7.92], [-2.42, 9.2, 9.4], [-2.42, 4.61, 9.41], [-9.69, 6.91, 10.72], [-9.69, 2.3, 10.66], [-2.42, 2.3, 12.14], [-2.42, 6.91, 12.12], [-4.84, 0.0, 13.52], [-4.84, 4.6, 13.52], [-2.42, 6.91, 14.92], [-2.42, 2.3, 14.92], [-4.84, 2.3, 16.32], [-4.84, 6.91, 16.32], [-2.42, 0.0, 17.72], [-2.42, 4.6, 17.72], [0.0, 6.91, 19.12], [0.0, 2.3, 19.12], [-2.42, 2.3, 20.51], [-2.42, 6.91, 20.51], [-4.84, 0.0, 21.91], [-4.84, 4.6, 21.91], [-2.42, 6.91, 23.31], [-2.42, 2.3, 23.31], [-4.84, 2.3, 24.71], [-4.84, 6.91, 24.71], [-2.42, 0.0, 26.11], [-2.42, 4.6, 26.11], [-9.68, 6.91, 27.51], [-0.02, 2.33, 27.51], [-2.42, 2.33, 28.88], [-2.42, 6.92, 28.96], [-4.77, 9.18, 30.38], [-4.88, 4.66, 30.23], [-2.42, 2.58, 31.65], [-4.95, 2.5, 33.18], [-7.26, 6.9, 6.85], [-9.69, 6.9, 7.92], [-7.26, 9.2, 9.4], [-7.26, 4.61, 9.41], [-4.84, 6.91, 10.72], [-4.84, 2.3, 10.66], [-7.26, 2.3, 12.14], [-7.27, 6.91, 12.12], [-9.69, 0.0, 13.52], [-9.69, 4.6, 13.52], [-7.27, 6.91, 14.92], [-7.27, 2.3, 14.92], [-9.69, 2.3, 16.32], [-9.69, 6.91, 16.32], [-7.27, 0.0, 17.72], [-7.27, 4.6, 17.72], [-4.84, 6.91, 19.12], [-4.84, 2.3, 19.12], [-7.27, 2.3, 20.51], [-7.27, 6.91, 20.51], [-9.69, 0.0, 21.91], [-9.69, 4.6, 21.91], [-7.27, 6.91, 23.31], [-7.27, 2.3, 23.31], [-9.69, 2.3, 24.71], [-9.69, 6.91, 24.71], [-7.27, 0.0, 26.11], [-7.27, 4.6, 26.11], [-4.84, 6.94, 27.51], [-4.82, 2.29, 27.51], [-7.26, 2.28, 28.77], [-7.26, 6.96, 28.96], [-0.03, 9.2, 30.24], [-9.66, 4.69, 30.35], [-7.28, 2.23, 31.5], [-9.64, 1.84, 33.23], [-9.31, 0.98, 44.45], [-6.4, 0.06, 42.39], [-9.3, 0.99, 40.35], [-6.38, 0.01, 38.42], [-9.27, 1.1, 36.4], [-7.0, 0.44, 33.81], [-5.44, 2.83, 44.45], [-2.52, 1.91, 42.39], [-5.43, 2.83, 40.35], [-2.51, 1.97, 38.16], [-5.44, 2.71, 36.37], [-2.52, 1.56, 34.24], [-7.37, 6.51, 44.45], [-4.46, 5.59, 42.39], [-7.37, 6.51, 40.35], [-4.34, 5.56, 38.18], [-7.39, 6.63, 36.07], [-4.75, 5.23, 34.12], [-3.5, 8.35, 44.45], [-0.59, 7.43, 42.39], [-3.49, 8.35, 40.35], [-0.66, 7.31, 38.11], [-3.67, 8.23, 36.08], [-0.43, 8.13, 34.06], [-1.56, 4.67, 44.45], [-8.34, 3.75, 42.39], [-1.55, 4.67, 40.35], [-8.43, 3.91, 38.3], [-1.37, 4.68, 35.59], [-7.64, 3.77, 33.9]], "largest_force_eV_per_A": 0.033}, "notes_on_the_results": {"warnings": ["The Fermi level has reached r²SCAN's own valence band, whose carriers hold it back, so the barriers are less sure. The edges are read just behind the relaxed atoms.", "A negative barrier's size isn't reliable, since the edges were corrected after the charge had settled, and the k-mesh misses the band's extremum. It means that there is little or no barrier, and that the other is about the gap."]}, "run_times": ["structure search with the learned potential PET-MAD and D3 (102 atoms): 150 s on 16 vCPUs (AMD EPYC).", "r²SCAN+rVV10 potentials and edges of a bulk crystal in our DFT code (6 atoms): 6 s on 16 vCPUs (AMD EPYC).", "HSE06 band edges of a bulk crystal in our DFT code (6 atoms): 11 s on 16 vCPUs (AMD EPYC).", "r²SCAN+rVV10 relaxation of a slab in our DFT code (102 atoms): 1,860 s on 16 vCPUs (Intel Xeon).", "r²SCAN+rVV10 single point of a slab in our DFT code (102 atoms): 617 s on 60 vCPUs (Intel Xeon).", "r²SCAN+rVV10 relaxation of a slab in our DFT code, 2 runs (72 to 102 atoms): 131 to 426 s each on 16 vCPUs (Intel Xeon).", "r²SCAN+rVV10 single point of a slab in our DFT code, 2 runs (72 to 102 atoms): 101 to 423 s each on 16 vCPUs (AMD EPYC, Intel Xeon).", "r²SCAN+rVV10 relaxation of a slab in our DFT code, 2 runs (30 atoms): 189 to 198 s each on 16 vCPUs (Intel Xeon).", "r²SCAN+rVV10 single point of a slab in our DFT code, 2 runs (30 atoms): 96 to 132 s each on 16 vCPUs (Intel Xeon)."]}